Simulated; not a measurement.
{"material": "P4₂/mnm RuO₂(100) on Fm-3m CdO(100)", "family": "metals on semiconductors and insulators", "design": {"substrate": "CdO", "film": "RuO2", "fit": 1}, "method": "One abrupt interface between two stoichiometric slabs in vacuum, at 0 K, with the film strained to the substrate. Indices are on the axes of each space group's standard setting. Each crystal was relaxed beforehand in r²SCAN+rVV10 in VASP. The learned potential PET-MAD ranked its faces and endings, and with D3 chose the arrangement, and but for magnetic metals and some other magnets set the film's thinning and inner displacements and each slab's far face, which DFT holds as they are. r²SCAN+rVV10 in our DFT code (PAW, 480 eV, dipole correction) relaxed up to 6 Å on each side of the interface, and the same atoms of each slab alone, for up to three pairs of endings. The values are those of the pair with the highest work of separation less the cost of its two cuts, which is the potential's less what the bare slabs gain in DFT. Band edges are those of the unstrained bulk crystals in HSE06, plus any spin–orbit shift from r²SCAN in VASP, lined up by the atoms' potentials in each slab's middle, and followed to the interface along any field there.", "check_against_measurements": {"summary": "The barriers were compared with published measurements on 249 pairs, whatever face was measured and with a pair's two barriers related by its measured gap, and were 0.45 eV off for electrons and 0.53 for holes (root mean square), with the largest misses on wide gaps. Their differences between two substrates under one metal beat predicting none, though for electrons only narrowly without the gaps of over 5 eV, but those between two metals on one substrate didn't: they were 0.44 eV off against 0.38, though 70% of those measured at 0.2 eV or more had the right sign. The works were compared with those of 62 pairs, mostly from liquid drops on ceramics or glass and then raised by 28% (the median by which the solid metals' calculated surface energies exceed their liquids' measured surface tensions), and were 0.76 J/m² too high on average, most of all on nitrides, SiC and diamond, and their differences were worse than predicting none (1.04 against 0.54 J/m²). The dipole is unchecked. Where two metals' barriers were calculated to differ by 0.65 eV or more, the measured difference was typically a third of that, so a ranking of metals is the calculation's, and may not hold in real contacts. The 25 electron barriers that were calculated at 0.6 eV or less, with 1.5 eV or more for holes, were 0.5 eV too low on average. About a fifth of the library was added after this comparison: most of its magnets, ordered alloys and semimetals, every crystal of over 24 atoms, and those with Pr, Nd or a noble gas. Eleven electron barriers with those metals, seven of them Cr's, were then 0.77 eV off, or 0.43 without Cr on BN, which was 2.2 eV too low. Three more were stopped unfinished.", "properties": {"electron barrier": {"bar": "missed, with an error in a change of substrate of 0.63 eV, against a bar of 0.40 and 1.31 for predicting no change", "least_change_taken_as_resolved": "0.65 eV"}, "hole barrier": {"bar": "missed, with an error in a change of substrate of 0.80 eV, against a bar of 0.40 and 1.71 for predicting no change", "least_change_taken_as_resolved": "0.8 eV"}}, "failed": {"a barrier's change between two metals on one substrate": "an error of 0.44 eV, against a bar of 0.40 and 0.38 for predicting no change", "work of separation": "an error in a change of 1.04 J/m², against a bar of 0.45 and 0.54 for predicting no change"}}, "known_limit": "Against measurements of liquid metals on crystals with a gap, this method's works of separation did worse than predicting no change. They are those of ideal, clean faces, and can be many times the measured ones, above all on diamond, SiC and nitrides. Our DFT code often warns that a k-mesh, which is shifted off Γ, lacks the crystal's symmetry. For 107 bulk crystals with that warning, the HSE06 gaps were within 0.1 eV of VASP's. Its effect on the slabs is untested.", "warnings": ["Nothing tests how far the two crystals would react in time, or whether this interface could be grown. Other faces, endings or oxygen contents can give very different values."], "caution": "Some of these results are doubtful; see the notes after them.", "substrate": {"formula": "CdO", "space_group": "Fm-3m", "lattice_lengths_A": [4.706, 4.706, 4.706], "face": "(100)", "cells_in_the_ending": 1, "outer_planes_before_relaxing": "CdO, CdO at 2.4 Å", "on_the_relaxed_bare_face": "each element's outermost atom lies at a depth of 0.0 Å for O and 0.0 Å for Cd", "hse06_gap_eV": 0.88, "r2scan_rvv10_gap_without_spin_orbit_coupling_eV": 0.06, "spin_orbit_coupling_included": true, "bare_ionisation_energy_eV": 5.72, "bare_electron_affinity_eV": 4.84}, "film": {"formula": "RuO2", "space_group": "P4_2/mnm", "lattice_lengths_A": [4.469, 4.469, 3.11], "face": "(100)", "cells_in_the_ending": 1, "outer_planes_before_relaxing": "O, Ru at 0.9 Å, O at 1.7 Å, O at 2.2 Å", "on_the_relaxed_bare_face": "each element's outermost atom lies at a depth of 0.0 Å for O and 1.0 Å for Ru", "note": "The lattice lengths are the unstrained crystal's, and the bare levels the strained film's.", "bare_work_function_eV": 5.88}, "fit": "5 cells of RuO₂(100) on 6 of CdO(100), with [012] along [01-3], in 66.4 Å² and 210 atoms; the film is strained by −0.1% and −4.3% in the plane and +2.9% along its normal", "values": {"electron_barrier_eV": -0.27, "hole_barrier_eV": 1.15, "work_of_separation_J_per_m2": 0.76, "shortest_distance_across_A": 1.93, "interface_dipole_eV": 1.31}, "standard_errors": {"electron_barrier_eV": 0.27, "hole_barrier_eV": 0.27, "interface_dipole_eV": 0.27}, "definitions": {"electron_barrier_eV": "The substrate's conduction edge less the Fermi level.", "hole_barrier_eV": "The Fermi level less the substrate's valence edge.", "work_of_separation_J_per_m2": "The energy to part the interface into two relaxed slabs, with the film still strained.", "shortest_distance_across_A": "The shortest distance between an atom of the substrate and one of the film.", "interface_dipole_eV": "How far joining raises the film's levels against the substrate's, from where a common vacuum level puts them.", "standard_errors": "Rough allowances for tied endings, a field in a slab, charge in r²SCAN's bands or a semimetal's gap on the k-mesh. They aren't statistical, and leave out the method's own error."}, "search": ["the learned potential PET-MAD, with D3's dispersion, relaxed 32 placings, and has a work of separation of 0.64 J/m² for this one", "CdO ends, before relaxing and in one cell of its face, in CdO, CdO at 2.4 Å", "RuO₂ ends, before relaxing and in one cell of its face, in O, Ru at 0.9 Å, O at 1.7 Å, O at 2.2 Å"], "other_endings": [], "bonding": "shortest distance across 1.93 Å (Ru–O, the film's atom first); contacts within 1.17 times their covalent radii and 0.7 Å of both atoms' shortest: Ru–O 1.5 per nm² at 1.93 Å, O–Cd 6.0 per nm² at 2.26–2.40 Å, Ru–Cd 1.5 per nm² at 3.28 Å", "structure": {"cell_A": [[3.327, 6.655, 0.0], [-6.655, 6.655, 0.0], [0.0, 0.0, 50.4]], "symbols": "Cd O Cd O Cd O Cd O Cd O Cd O Cd O Cd O Cd O Cd O Cd O Cd O Cd O Cd O Cd O Cd O Cd O Cd O Cd O Cd O Cd O Cd O Cd O Cd O Cd O Cd O Cd O Cd O Cd O Cd O Cd O Cd O Cd O Cd O Cd O Cd O Cd O Cd O Cd O Cd O Cd O Cd O Cd O Cd O Cd O Cd O Cd O Cd O Cd O Cd O Cd O Cd O Cd O Cd O Cd O Cd O Cd O Cd O Cd O Cd O O Ru O O Ru O O Ru O O Ru O O Ru O O Ru O O Ru O O Ru O O Ru O O Ru O O Ru O O Ru O O Ru O O Ru O O Ru O O Ru O O Ru O O Ru O O Ru O O Ru O O Ru O O Ru O O Ru O O Ru O O Ru O O Ru O O Ru O O Ru O O Ru O O Ru O", "substrate_atoms": 120, "positions_from_the_learned_potential_A": [[-1.66, 4.99, 6.82], [-0.0, 9.98, 6.81], [-0.0, 9.98, 9.14], [-1.67, 4.99, 9.16], [-1.66, 4.99, 11.48], [-3.33, 3.33, 11.48], [-3.33, 3.33, 13.84], [-1.66, 4.99, 13.84], [-1.66, 4.99, 16.19], [-3.33, 3.33, 16.19], [-3.33, 3.33, 18.54], [-1.66, 4.99, 18.54], [-1.66, 4.99, 20.89], [-3.33, 3.33, 20.89], [-3.33, 3.33, 23.25], [-1.66, 4.99, 23.25], [-1.66, 5.0, 25.6], [-3.29, 3.35, 25.6], [-0.02, 9.93, 27.93], [-1.6, 5.11, 27.91], [-1.66, 8.32, 6.82], [-3.33, 6.65, 6.81], [-3.33, 6.65, 9.14], [-1.67, 8.32, 9.16], [-1.66, 8.32, 11.48], [-3.33, 6.65, 11.48], [-3.33, 6.65, 13.84], [-1.66, 8.32, 13.84], [-1.66, 8.32, 16.19], [-3.33, 6.65, 16.19], [-3.33, 6.65, 18.54], [-1.66, 8.32, 18.54], [-1.66, 8.32, 20.89], [-3.33, 6.65, 20.89], [-3.33, 6.65, 23.25], [-1.66, 8.32, 23.25], [-1.67, 8.32, 25.55], [-3.37, 6.7, 25.62], [-3.24, 6.65, 28.07], [-1.79, 8.37, 27.78], [-1.66, 11.64, 6.82], [-3.33, 9.98, 6.81], [-3.33, 9.98, 9.14], [-1.67, 11.64, 9.16], [-1.66, 11.65, 11.48], [-3.33, 9.98, 11.48], [-3.33, 9.98, 13.84], [-1.66, 11.65, 13.84], [-1.66, 11.65, 16.19], [-3.33, 9.98, 16.19], [-3.33, 9.98, 18.54], [-1.66, 11.65, 18.54], [-1.66, 11.65, 20.89], [-3.33, 9.98, 20.89], [-3.33, 9.98, 23.25], [-1.66, 11.65, 23.25], [-4.97, 4.99, 25.6], [-3.35, 9.96, 25.59], [-3.31, 10.03, 27.96], [-4.87, 5.06, 27.89], [-4.99, 8.32, 6.82], [-3.33, 13.31, 6.81], [3.32, 6.65, 9.14], [-5.0, 8.32, 9.16], [-4.99, 8.32, 11.48], [0.0, 0.0, 11.48], [0.0, 0.0, 13.84], [-4.99, 8.32, 13.84], [-4.99, 8.32, 16.19], [0.0, 0.0, 16.19], [0.0, 0.0, 18.54], [-4.99, 8.32, 18.54], [-4.99, 8.32, 20.89], [0.0, 0.0, 20.89], [0.0, 0.0, 23.25], [-4.99, 8.32, 23.25], [-4.98, 8.33, 25.54], [-6.58, 6.7, 25.63], [3.27, 6.55, 27.93], [-5.14, 8.82, 29.08], [1.66, 4.99, 6.82], [-0.0, 3.33, 6.81], [-0.0, 3.33, 9.14], [1.66, 4.99, 9.16], [1.66, 4.99, 11.48], [0.0, 3.33, 11.48], [0.0, 3.33, 13.84], [1.66, 4.99, 13.84], [1.66, 4.99, 16.19], [0.0, 3.33, 16.19], [0.0, 3.33, 18.54], [1.66, 4.99, 18.54], [1.66, 4.99, 20.89], [0.0, 3.33, 20.89], [0.0, 3.33, 23.25], [1.66, 4.99, 23.25], [1.65, 4.97, 25.53], [0.02, 3.26, 25.66], [-0.09, 3.39, 28.05], [1.72, 4.89, 27.72], [1.66, 8.32, 6.82], [-0.0, 6.65, 6.81], [-0.0, 6.65, 9.14], [1.66, 8.32, 9.16], [-1.66, 1.66, 11.48], [0.0, 6.65, 11.48], [0.0, 6.65, 13.84], [-1.66, 1.66, 13.84], [-1.66, 1.66, 16.19], [0.0, 6.65, 16.19], [0.0, 6.65, 18.54], [-1.66, 1.66, 18.54], [-1.66, 1.66, 20.89], [0.0, 6.65, 20.89], [0.0, 6.65, 23.25], [-1.66, 1.66, 23.25], [-1.65, 1.66, 25.59], [-0.0, 6.65, 25.56], [0.04, 6.67, 27.9], [1.64, 8.23, 27.88], [-3.63, 5.4, 43.59], [-5.21, 5.24, 42.59], [-4.33, 6.81, 41.75], [-1.32, 10.78, 41.19], [-2.91, 3.97, 40.29], [-5.83, 6.49, 39.4], [-3.5, 5.15, 38.87], [-5.24, 5.29, 37.98], [-4.3, 6.76, 37.08], [-1.31, 10.76, 36.59], [-2.9, 3.96, 35.7], [-5.82, 6.5, 34.79], [-3.49, 5.14, 34.3], [-5.16, 5.38, 33.32], [-4.42, 6.95, 32.4], [-1.22, 10.83, 31.87], [-2.7, 3.92, 31.13], [-6.09, 6.62, 30.1], [1.03, 2.74, 43.59], [-0.55, 2.58, 42.59], [0.33, 4.15, 41.75], [0.01, 1.46, 41.19], [-4.91, 7.97, 40.29], [-1.17, 3.82, 39.4], [1.15, 2.49, 38.87], [-0.58, 2.63, 37.98], [0.35, 4.1, 37.08], [0.02, 1.44, 36.59], [-4.92, 7.96, 35.7], [-1.15, 3.78, 34.82], [1.19, 2.48, 34.25], [-0.55, 2.6, 33.38], [0.32, 4.11, 32.57], [-0.01, 1.52, 31.85], [-4.95, 8.08, 30.79], [-1.02, 3.59, 30.2], [-0.96, 6.73, 43.59], [-2.55, 6.57, 42.59], [-1.67, 8.14, 41.75], [-1.99, 5.46, 41.19], [-0.25, 5.3, 40.29], [-3.17, 7.82, 39.4], [-0.84, 6.49, 38.87], [-2.58, 6.63, 37.98], [-1.64, 8.09, 37.08], [-1.98, 5.43, 36.59], [-0.26, 5.29, 35.67], [-3.21, 7.85, 34.82], [-0.93, 6.49, 34.27], [-2.72, 6.68, 33.38], [-1.7, 8.15, 32.58], [-2.09, 5.55, 31.96], [-0.38, 5.14, 31.15], [-3.08, 7.83, 30.24], [-2.96, 10.72, 43.59], [-4.54, 10.56, 42.59], [-3.67, 12.14, 41.75], [-3.99, 9.45, 41.19], [-2.25, 9.3, 40.29], [1.49, 5.16, 39.4], [-2.84, 10.48, 38.87], [-4.57, 10.62, 37.98], [-3.64, 12.09, 37.08], [-3.97, 9.42, 36.59], [-2.24, 9.31, 35.68], [1.49, 5.13, 34.79], [-2.78, 10.51, 34.21], [-4.54, 10.62, 33.35], [-3.62, 12.12, 32.51], [-3.97, 9.52, 31.79], [-2.13, 9.23, 31.13], [1.26, 5.32, 30.24], [1.7, 8.06, 43.59], [0.12, 7.9, 42.59], [-2.34, 2.82, 41.75], [0.67, 6.79, 41.19], [2.41, 6.64, 40.29], [-0.51, 9.15, 39.4], [1.82, 7.82, 38.87], [0.08, 7.96, 37.98], [-2.31, 2.77, 37.08], [0.68, 6.76, 36.59], [2.42, 6.61, 35.68], [-0.5, 9.14, 34.83], [1.82, 7.78, 34.25], [0.05, 7.95, 33.41], [-2.3, 2.77, 32.56], [0.56, 6.77, 31.97], [2.35, 6.57, 31.19], [-0.44, 9.31, 30.18]], "relaxed_positions_A": [[-1.66, 4.99, 6.82], [-0.0, 9.98, 6.81], [-0.0, 9.98, 9.14], [-1.67, 4.99, 9.16], [-1.66, 4.99, 11.48], [-3.33, 3.33, 11.48], [-3.33, 3.33, 13.84], [-1.66, 4.99, 13.84], [-1.66, 4.99, 16.19], [-3.33, 3.33, 16.19], [-3.33, 3.33, 18.54], [-1.66, 4.99, 18.54], [-1.66, 4.99, 20.89], [-3.33, 3.33, 20.89], [-3.33, 3.33, 23.25], [-1.66, 4.99, 23.25], [-1.63, 4.98, 25.59], [-3.27, 3.34, 25.59], [0.02, 9.9, 27.95], [-1.56, 5.08, 27.85], [-1.66, 8.32, 6.82], [-3.33, 6.65, 6.81], [-3.33, 6.65, 9.14], [-1.67, 8.32, 9.16], [-1.66, 8.32, 11.48], [-3.33, 6.65, 11.48], [-3.33, 6.65, 13.84], [-1.66, 8.32, 13.84], [-1.66, 8.32, 16.19], [-3.33, 6.65, 16.19], [-3.33, 6.65, 18.54], [-1.66, 8.32, 18.54], [-1.66, 8.32, 20.89], [-3.33, 6.65, 20.89], [-3.33, 6.65, 23.25], [-1.66, 8.32, 23.25], [-1.65, 8.31, 25.55], [-3.37, 6.69, 25.62], [-3.21, 6.6, 28.01], [-1.74, 8.34, 27.76], [-1.66, 11.64, 6.82], [-3.33, 9.98, 6.81], [-3.33, 9.98, 9.14], [-1.67, 11.64, 9.16], [-1.66, 11.65, 11.48], [-3.33, 9.98, 11.48], [-3.33, 9.98, 13.84], [-1.66, 11.65, 13.84], [-1.66, 11.65, 16.19], [-3.33, 9.98, 16.19], [-3.33, 9.98, 18.54], [-1.66, 11.65, 18.54], [-1.66, 11.65, 20.89], [-3.33, 9.98, 20.89], [-3.33, 9.98, 23.25], [-1.66, 11.65, 23.25], [-4.96, 4.98, 25.6], [-3.34, 9.95, 25.58], [-3.28, 10.02, 27.97], [-4.86, 5.01, 27.89], [-4.99, 8.32, 6.82], [-3.33, 13.31, 6.81], [3.32, 6.65, 9.14], [-5.0, 8.32, 9.16], [-4.99, 8.32, 11.48], [0.0, 0.0, 11.48], [0.0, 0.0, 13.84], [-4.99, 8.32, 13.84], [-4.99, 8.32, 16.19], [0.0, 0.0, 16.19], [0.0, 0.0, 18.54], [-4.99, 8.32, 18.54], [-4.99, 8.32, 20.89], [0.0, 0.0, 20.89], [0.0, 0.0, 23.25], [-4.99, 8.32, 23.25], [-4.97, 8.33, 25.54], [-6.57, 6.69, 25.64], [3.31, 6.53, 27.95], [-5.0, 9.02, 29.17], [1.66, 4.99, 6.82], [-0.0, 3.33, 6.81], [-0.0, 3.33, 9.14], [1.66, 4.99, 9.16], [1.66, 4.99, 11.48], [0.0, 3.33, 11.48], [0.0, 3.33, 13.84], [1.66, 4.99, 13.84], [1.66, 4.99, 16.19], [0.0, 3.33, 16.19], [0.0, 3.33, 18.54], [1.66, 4.99, 18.54], [1.66, 4.99, 20.89], [0.0, 3.33, 20.89], [0.0, 3.33, 23.25], [1.66, 4.99, 23.25], [1.67, 4.97, 25.53], [0.04, 3.25, 25.65], [-0.03, 3.39, 28.11], [1.75, 4.92, 27.7], [1.66, 8.32, 6.82], [-0.0, 6.65, 6.81], [-0.0, 6.65, 9.14], [1.66, 8.32, 9.16], [-1.66, 1.66, 11.48], [0.0, 6.65, 11.48], [0.0, 6.65, 13.84], [-1.66, 1.66, 13.84], [-1.66, 1.66, 16.19], [0.0, 6.65, 16.19], [0.0, 6.65, 18.54], [-1.66, 1.66, 18.54], [-1.66, 1.66, 20.89], [0.0, 6.65, 20.89], [0.0, 6.65, 23.25], [-1.66, 1.66, 23.25], [-1.63, 1.65, 25.61], [0.02, 6.65, 25.54], [0.07, 6.65, 27.9], [1.68, 8.23, 27.93], [-3.72, 5.44, 43.52], [-5.3, 5.28, 42.53], [-4.43, 6.85, 41.68], [-1.42, 10.82, 41.13], [-3.01, 4.01, 40.23], [-5.93, 6.52, 39.33], [-3.6, 5.19, 38.81], [-5.33, 5.33, 37.92], [-4.4, 6.8, 37.01], [-1.41, 10.79, 36.52], [-2.99, 3.99, 35.63], [-5.91, 6.51, 34.7], [-3.61, 5.17, 34.21], [-5.31, 5.34, 33.26], [-4.45, 6.9, 32.41], [-1.43, 10.79, 31.81], [-2.91, 3.94, 31.1], [-6.0, 6.7, 30.09], [0.94, 2.77, 43.52], [-0.64, 2.61, 42.53], [0.23, 4.19, 41.68], [-0.09, 1.5, 41.13], [-5.0, 8.01, 40.23], [-1.27, 3.86, 39.33], [1.06, 2.53, 38.81], [-0.67, 2.67, 37.92], [0.26, 4.14, 37.01], [-0.08, 1.48, 36.52], [-5.0, 7.98, 35.63], [-1.25, 3.83, 34.73], [1.09, 2.52, 34.2], [-0.64, 2.65, 33.31], [0.25, 4.17, 32.49], [-0.03, 1.59, 31.76], [-4.84, 8.06, 30.84], [-1.21, 3.7, 30.14], [-1.06, 6.77, 43.52], [-2.64, 6.61, 42.53], [-1.76, 8.18, 41.68], [-2.08, 5.49, 41.13], [-0.34, 5.34, 40.23], [-3.26, 7.86, 39.33], [-0.94, 6.52, 38.81], [-2.67, 6.66, 37.92], [-1.74, 8.13, 37.01], [-2.07, 5.47, 36.52], [-0.34, 5.32, 35.63], [-3.27, 7.86, 34.75], [-0.97, 6.52, 34.23], [-2.74, 6.7, 33.35], [-1.77, 8.15, 32.5], [-2.16, 5.53, 31.95], [-0.46, 5.21, 31.08], [-3.1, 7.51, 30.14], [-3.05, 10.76, 43.52], [-4.64, 10.6, 42.53], [-3.76, 12.17, 41.68], [-4.08, 9.49, 41.13], [-2.34, 9.34, 40.23], [1.39, 5.19, 39.33], [-2.93, 10.52, 38.81], [-4.67, 10.66, 37.92], [-3.73, 12.13, 37.01], [-4.07, 9.46, 36.52], [-2.33, 9.33, 35.63], [1.4, 5.18, 34.73], [-2.91, 10.51, 34.18], [-4.66, 10.69, 33.33], [-3.74, 12.18, 32.42], [-4.08, 9.57, 31.83], [-2.38, 9.15, 31.0], [1.17, 5.44, 30.18], [1.6, 8.1, 43.52], [0.02, 7.94, 42.53], [-2.43, 2.86, 41.68], [0.58, 6.83, 41.13], [2.32, 6.67, 40.23], [-0.6, 9.19, 39.33], [1.73, 7.86, 38.81], [-0.01, 8.0, 37.92], [-2.4, 2.81, 37.01], [0.59, 6.8, 36.52], [2.34, 6.65, 35.62], [-0.59, 9.17, 34.75], [1.75, 7.82, 34.18], [-0.02, 7.99, 33.35], [-2.41, 2.8, 32.49], [0.53, 6.82, 31.91], [2.31, 6.68, 31.09], [-0.62, 9.28, 30.17]], "largest_force_eV_per_A": 0.047}, "notes_on_the_results": {"warnings": ["r²SCAN all but closes CdO's gap, so its edges are less sure.", "The Fermi level has reached r²SCAN's own conduction band, whose carriers hold it back, so the barriers are less sure. The edges are read just behind the relaxed atoms.", "A negative barrier's size isn't reliable, since the edges were corrected after the charge had settled, and the k-mesh misses the band's extremum. It means that there is little or no barrier, and that the other is about the gap.", "The joined cell has rearranged, moving an atom of O in CdO by 1.4 Å, and another search could end elsewhere.", "The crystals have begun to react or mix, and the values include that. These atoms have lost at least half of their shortest bonds to their own crystal, and are bonded to the other: 1 O of CdO (from Cd to Ru)."]}, "run_times": ["structure search with the learned potential PET-MAD and D3 (210 atoms): 342 s on 16 vCPUs (AMD EPYC).", "r²SCAN+rVV10 potentials and edges of a bulk crystal in our DFT code (2 atoms): 6 s on 16 vCPUs (AMD EPYC).", "HSE06 band edges of a bulk crystal in our DFT code (2 atoms): 5 s on 16 vCPUs (AMD EPYC).", "r²SCAN+rVV10 relaxation of a slab in our DFT code, 3 runs (90 to 210 atoms): 84 to 1,159 s each on 16 vCPUs (AMD EPYC).", "r²SCAN+rVV10 single point of a slab in our DFT code (210 atoms): 473 s on 60 vCPUs (AMD EPYC).", "r²SCAN+rVV10 single point of a slab in our DFT code, 2 runs (90 to 120 atoms): 109 to 132 s each on 16 vCPUs (AMD EPYC)."]}